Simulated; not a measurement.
{"material": "Pnma Ca₂Ge(011) on Cmcm Ta₃N₅(001)", "family": "junctions of semiconductors and insulators", "design": {"substrate": "Ta3N5", "film": "Ca2Ge", "fit": 1}, "method": "One abrupt interface between two stoichiometric slabs in vacuum, at 0 K, with the film strained to the substrate. Indices are on the axes of each space group's standard setting. Each crystal was relaxed beforehand in r²SCAN+rVV10 in VASP. The learned potential PET-MAD ranked its faces and endings, and with D3 chose the arrangement, and but for magnetic metals and some other magnets set the film's thinning and inner displacements and each slab's far face, which DFT holds as they are. r²SCAN+rVV10 in our DFT code (PAW, 480 eV, dipole correction) relaxed up to 6 Å on each side of the interface, and the same atoms of each slab alone, for up to three pairs of endings. The values are those of the pair with the highest work of separation less the cost of its two cuts, which is the potential's less what the bare slabs gain in DFT. Band edges are those of the unstrained bulk crystals in HSE06, plus any spin–orbit shift from r²SCAN in VASP, lined up by the atoms' potentials in each slab's middle, and followed to the interface along any field there.", "check_against_measurements": {"summary": "The valence offsets were compared with published measurements on 103 pairs, whatever face was measured, and the conduction offsets on 40, many of them derived from measured gaps. They were 0.91 and 0.93 eV off (root mean square). Half of the valence offsets were within 0.38 eV, but 19 missed by over 1 eV, and the worst by 3.9 eV. Sorted afterwards, those with a face that is said to be made neutral by a partly filled plane, or with a warning of a field, did no better than predicting no change, and those with a gap of over 6 eV were about 1.2 eV off. The work and the dipole are unchecked. About a fifth of the library was added after this comparison: most of its magnets, ordered alloys and semimetals, every crystal of over 24 atoms, and those with Pr, Nd or a noble gas.", "properties": {"valence offset": {"bar": "missed, with a mean error in a change of 0.92 eV, against a bar of 0.35 and 1.76 for predicting no change", "least_change_taken_as_resolved": "0.95 eV"}, "conduction offset": {"bar": "missed, with a mean error in a change of 0.70 eV, against a bar of 0.35 and 1.42 for predicting no change", "least_change_taken_as_resolved": "0.95 eV"}}}, "known_limit": "Our DFT code often warns that a k-mesh, which is shifted off Γ, lacks the crystal's symmetry. For 107 bulk crystals with that warning, the HSE06 gaps were within 0.1 eV of VASP's. Its effect on the slabs is untested.", "warnings": ["Nothing tests how far the two crystals would react in time, or whether this interface could be grown. Other faces, endings or oxygen contents can give very different values."], "caution": "Some of these results are doubtful; see the notes after them.", "substrate": {"formula": "Ta3N5", "space_group": "Cmcm", "lattice_lengths_A": [3.874, 10.24, 10.272], "face": "(001)", "cells_in_the_ending": 1, "outer_planes_before_relaxing": "TaN, N at 0.6 Å, TaN at 2.0 Å", "on_the_relaxed_bare_face": "each element's outermost atom lies at a depth of 0.0 Å for N and 0.2 Å for Ta", "hse06_gap_eV": 2.24, "r2scan_rvv10_gap_without_spin_orbit_coupling_eV": 1.58, "spin_orbit_coupling_included": true, "bare_ionisation_energy_eV": 5.39, "bare_electron_affinity_eV": 3.15}, "film": {"formula": "Ca2Ge", "space_group": "Pnma", "lattice_lengths_A": [7.615, 4.823, 8.999], "face": "(011)", "cells_in_the_ending": 1, "outer_planes_before_relaxing": "Ca₂, Ca₂Ge₂ at 1.1 Å, Ca₂Ge₂ at 2.5 Å", "on_the_relaxed_bare_face": "each element's outermost atom lies at a depth of 0.0 Å for Ca and 0.9 Å for Ge", "note": "The lattice lengths are the unstrained crystal's, and the bare levels the strained film's.", "hse06_gap_eV": 0.69, "r2scan_rvv10_gap_without_spin_orbit_coupling_eV": 0.56, "spin_orbit_coupling_included": true, "bare_ionisation_energy_eV": 2.55, "bare_electron_affinity_eV": 1.85}, "fit": "1 cell of Ca₂Ge(011) on 4 of Ta₃N₅(001), with [100] along [100], in 79.3 Å² and 232 atoms; the film is strained by +1.7% and +0.3% in the plane and −0.4% along its normal", "values": {"valence_offset_eV": 2.35, "conduction_offset_eV": 0.81, "work_of_separation_J_per_m2": 2.14, "shortest_distance_across_A": 2.3, "interface_dipole_eV": -0.5, "alignment": "a broken gap (type III), with the lower conduction edge in Ta₃N₅ and the higher valence edge in Ca₂Ge"}, "standard_errors": {"valence_offset_eV": 0.2, "conduction_offset_eV": 0.2, "interface_dipole_eV": 0.2}, "definitions": {"valence_offset_eV": "The film's valence edge less the substrate's.", "conduction_offset_eV": "The film's conduction edge less the substrate's.", "work_of_separation_J_per_m2": "The energy to part the interface into two relaxed slabs, with the film still strained.", "shortest_distance_across_A": "The shortest distance between an atom of the substrate and one of the film.", "interface_dipole_eV": "How far joining raises the film's levels against the substrate's, from where a common vacuum level puts them.", "standard_errors": "Rough allowances for tied endings, a field in a slab, charge in r²SCAN's bands or a semimetal's gap on the k-mesh. They aren't statistical, and leave out the method's own error."}, "search": ["the learned potential PET-MAD, with D3's dispersion, relaxed 32 placings, and has a work of separation of 2.20 J/m² for this one", "Ta₃N₅ ends, before relaxing and in one cell of its face, in TaN, N at 0.6 Å, TaN at 2.0 Å", "Ca₂Ge ends, before relaxing and in one cell of its face, in Ca₂, Ca₂Ge₂ at 1.1 Å, Ca₂Ge₂ at 2.5 Å"], "other_endings": [], "bonding": "shortest distance across 2.30 Å (Ca–N, the film's atom first); contacts within 1.17 times their covalent radii and 0.7 Å of both atoms' shortest: Ca–N 12.6 per nm² at 2.30–2.66 Å, Ge–Ta 2.5 per nm² at 2.55 Å", "structure": {"cell_A": [[-7.748, 0.0, 0.0], [0.0, -10.24, 0.0], [0.0, 0.0, 64.0]], "symbols": "Ta N N Ta N N N Ta Ta N N Ta N N N Ta Ta N N Ta N N N Ta Ta N N Ta N N N Ta Ta N N Ta N N N Ta Ta N N Ta N N N Ta Ta N N Ta N N N Ta Ta N N Ta N N N Ta Ta N N Ta N N N Ta Ta N N Ta N N N Ta Ta N N Ta N N N Ta Ta N N Ta N N N Ta Ta N N Ta N N N Ta Ta N N Ta N N N Ta Ta N N Ta N N N Ta Ta N N Ta N N N Ta Ta N N Ta N N N Ta Ta N N Ta N N N Ta Ta N N Ta N N N Ta Ta N N Ta N N N Ta Ca Ca Ca Ca Ge Ge Ge Ge Ca Ca Ca Ca Ca Ca Ca Ca Ge Ge Ge Ge Ca Ca Ca Ca Ca Ca Ca Ca Ge Ge Ge Ge Ca Ca Ca Ca Ca Ca Ca Ca Ge Ge Ge Ge Ca Ca Ca Ca Ca Ca Ca Ca Ge Ge Ge Ge Ca Ca Ca Ca Ca Ca Ca Ca Ge Ge Ge Ge Ca Ca Ca Ca", "substrate_atoms": 160, "positions_from_the_learned_potential_A": [[-1.94, -3.66, 7.43], [-3.88, -3.1, 7.17], [-3.88, -0.3, 7.89], [-3.87, -1.88, 8.99], [-1.94, -2.61, 9.1], [-3.87, -0.46, 10.5], [-3.87, -3.13, 10.9], [-1.93, -3.74, 11.1], [-3.87, -1.37, 12.31], [-1.94, -1.96, 12.45], [-1.94, -4.64, 12.92], [-1.94, -3.1, 14.27], [-3.87, -2.43, 14.27], [-1.94, -4.64, 15.61], [-1.94, -1.96, 16.08], [-3.87, -1.37, 16.22], [-1.94, -3.75, 17.45], [-3.87, -3.16, 17.59], [-3.87, -0.48, 18.06], [-3.87, -2.02, 19.4], [-1.94, -2.69, 19.4], [-3.87, -0.48, 20.75], [-3.87, -3.16, 21.21], [-1.94, -3.75, 21.35], [-3.87, -1.37, 22.59], [-1.94, -1.96, 22.73], [-1.94, -4.64, 23.19], [-1.94, -3.1, 24.54], [-3.87, -2.43, 24.54], [-1.94, -4.64, 25.88], [-1.94, -1.96, 26.35], [-3.87, -1.37, 26.49], [-1.96, -3.78, 27.71], [-3.86, -3.18, 27.78], [-3.87, -0.51, 28.36], [-3.9, -2.05, 29.83], [-2.0, -2.79, 29.72], [-3.74, -0.83, 31.33], [-4.1, -3.86, 31.04], [-1.96, -4.06, 31.37], [-0.0, -8.78, 7.43], [-1.94, -8.22, 7.17], [-1.94, -5.42, 7.89], [-1.94, -7.0, 8.99], [-0.0, -7.73, 9.1], [-1.94, -5.58, 10.5], [-1.94, -8.25, 10.9], [-7.75, -8.86, 11.1], [-1.94, -6.49, 12.31], [0.0, -7.08, 12.45], [-7.75, -9.76, 12.92], [-7.75, -8.22, 14.27], [-1.94, -7.55, 14.27], [-7.75, -9.76, 15.61], [0.0, -7.08, 16.08], [-1.94, -6.49, 16.22], [-0.0, -8.87, 17.45], [-1.94, -8.28, 17.59], [-1.94, -5.6, 18.06], [-1.94, -7.14, 19.4], [0.0, -7.81, 19.4], [-1.94, -5.6, 20.75], [-1.94, -8.28, 21.21], [-0.0, -8.87, 21.35], [-1.94, -6.49, 22.59], [0.0, -7.08, 22.73], [-7.75, -9.76, 23.19], [-7.75, -8.22, 24.54], [-1.94, -7.55, 24.54], [-7.75, -9.76, 25.88], [0.0, -7.08, 26.35], [-1.94, -6.49, 26.49], [-0.04, -8.76, 27.61], [-1.95, -8.3, 27.79], [-1.93, -5.63, 28.36], [-1.91, -7.17, 29.83], [-0.0, -7.67, 29.46], [-2.07, -5.95, 31.34], [-1.71, -8.98, 31.04], [-7.73, -9.64, 30.41], [-5.81, -3.66, 7.43], [-0.0, -3.1, 7.17], [-0.0, -0.3, 7.89], [-0.0, -1.88, 8.99], [-5.81, -2.61, 9.1], [-7.75, -0.46, 10.5], [-0.0, -3.13, 10.9], [-5.81, -3.74, 11.1], [0.0, -1.37, 12.31], [-5.81, -1.96, 12.45], [-5.81, -4.64, 12.92], [-5.81, -3.1, 14.27], [0.0, -2.43, 14.27], [-5.81, -4.64, 15.61], [-5.81, -1.96, 16.08], [0.0, -1.37, 16.22], [-5.81, -3.75, 17.45], [0.0, -3.16, 17.59], [-0.0, -0.48, 18.06], [-0.0, -2.02, 19.4], [-5.81, -2.69, 19.4], [-0.0, -0.48, 20.75], [0.0, -3.16, 21.21], [-5.81, -3.75, 21.35], [0.0, -1.37, 22.59], [-5.81, -1.96, 22.73], [-5.81, -4.64, 23.19], [-5.81, -3.1, 24.54], [0.0, -2.43, 24.54], [-5.81, -4.64, 25.88], [-5.81, -1.96, 26.35], [0.0, -1.37, 26.49], [-5.76, -3.64, 27.61], [-0.04, -3.09, 27.81], [-0.03, -0.34, 28.59], [-0.01, -2.26, 29.79], [-5.81, -2.55, 29.45], [-7.71, -1.08, 31.36], [-7.64, -3.87, 31.06], [-5.82, -4.52, 30.41], [-3.88, -8.78, 7.43], [-5.81, -8.22, 7.17], [-5.81, -5.42, 7.89], [-5.81, -7.0, 8.99], [-3.87, -7.73, 9.1], [-5.81, -5.58, 10.5], [-5.81, -8.25, 10.9], [-3.87, -8.86, 11.1], [-5.81, -6.49, 12.31], [-3.87, -7.08, 12.45], [-3.87, -9.76, 12.92], [-3.87, -8.22, 14.27], [-5.81, -7.55, 14.27], [-3.87, -9.76, 15.61], [-3.87, -7.08, 16.08], [-5.81, -6.49, 16.22], [-3.87, -8.87, 17.45], [-5.81, -8.28, 17.59], [-5.81, -5.6, 18.06], [-5.81, -7.14, 19.4], [-3.87, -7.81, 19.4], [-5.81, -5.6, 20.75], [-5.81, -8.28, 21.21], [-3.87, -8.87, 21.35], [-5.81, -6.49, 22.59], [-3.87, -7.08, 22.73], [-3.87, -9.76, 23.19], [-3.87, -8.22, 24.54], [-5.81, -7.55, 24.54], [-3.87, -9.76, 25.88], [-3.87, -7.08, 26.35], [-5.81, -6.49, 26.49], [-3.84, -8.9, 27.71], [-5.77, -8.22, 27.81], [-5.78, -5.46, 28.59], [-5.8, -7.38, 29.78], [-3.81, -7.91, 29.72], [-5.85, -6.2, 31.36], [-5.92, -8.99, 31.06], [-3.84, -9.18, 31.37], [-0.39, -1.65, 56.82], [-5.44, -6.77, 56.83], [-2.28, -4.54, 56.17], [-3.54, -9.66, 56.17], [-6.55, -9.49, 55.9], [-7.01, -4.37, 55.9], [-2.7, -1.93, 54.81], [-3.12, -7.05, 54.81], [-0.14, -7.02, 54.76], [-5.67, -1.9, 54.76], [-0.93, -10.17, 53.52], [-4.88, -5.05, 53.53], [-0.77, -3.75, 53.05], [-5.04, -8.87, 53.05], [-2.15, -6.89, 51.93], [-3.66, -1.77, 51.93], [-6.74, -1.56, 51.8], [-6.82, -6.68, 51.8], [-2.95, -4.34, 50.57], [-2.87, -9.46, 50.58], [-7.53, -9.25, 50.45], [-6.03, -4.12, 50.45], [-1.1, -2.12, 49.37], [-4.71, -7.23, 49.38], [-0.84, -6.07, 48.76], [-4.97, -0.95, 48.76], [-2.15, -9.18, 47.69], [-3.66, -4.06, 47.69], [-6.74, -3.84, 47.56], [-6.82, -8.96, 47.56], [-2.95, -6.63, 46.34], [-2.87, -1.51, 46.34], [-7.53, -1.29, 46.21], [-6.03, -6.41, 46.21], [-1.1, -4.4, 45.14], [-4.71, -9.52, 45.14], [-0.84, -8.35, 44.52], [-4.97, -3.23, 44.53], [-2.15, -1.22, 43.46], [-3.66, -6.34, 43.46], [-6.74, -6.13, 43.33], [-6.82, -1.01, 43.33], [-2.95, -8.91, 42.1], [-2.87, -3.79, 42.11], [-7.53, -3.58, 41.98], [-6.03, -8.69, 41.98], [-1.1, -6.69, 40.9], [-4.71, -1.56, 40.91], [-0.84, -0.4, 40.29], [-4.97, -5.52, 40.29], [-2.15, -3.51, 39.22], [-3.66, -8.63, 39.22], [-6.74, -8.41, 39.09], [-6.82, -3.29, 39.09], [-2.95, -0.96, 37.87], [-2.87, -6.08, 37.87], [-7.53, -5.84, 37.76], [-6.03, -0.72, 37.76], [-1.22, -9.02, 36.53], [-4.59, -3.9, 36.53], [-0.78, -2.62, 36.24], [-5.03, -7.73, 36.24], [-1.65, -5.9, 34.71], [-4.16, -0.78, 34.72], [-7.02, -0.36, 34.98], [-6.54, -5.48, 34.98], [-2.43, -3.23, 33.82], [-3.38, -8.35, 33.82], [-6.57, -7.94, 33.1], [-6.99, -2.81, 33.1], [-1.61, -0.5, 32.8], [-4.2, -5.62, 32.8]], "relaxed_positions_A": [[-1.94, -3.66, 7.43], [-3.88, -3.1, 7.17], [-3.88, -0.3, 7.89], [-3.87, -1.88, 8.99], [-1.94, -2.61, 9.1], [-3.87, -0.46, 10.5], [-3.87, -3.13, 10.9], [-1.93, -3.74, 11.1], [-3.87, -1.37, 12.31], [-1.94, -1.96, 12.45], [-1.94, -4.64, 12.92], [-1.94, -3.1, 14.27], [-3.87, -2.43, 14.27], [-1.94, -4.64, 15.61], [-1.94, -1.96, 16.08], [-3.87, -1.37, 16.22], [-1.94, -3.75, 17.45], [-3.87, -3.16, 17.59], [-3.87, -0.48, 18.06], [-3.87, -2.02, 19.4], [-1.94, -2.69, 19.4], [-3.87, -0.48, 20.75], [-3.87, -3.16, 21.21], [-1.94, -3.75, 21.35], [-3.87, -1.37, 22.59], [-1.94, -1.96, 22.73], [-1.94, -4.64, 23.19], [-1.94, -3.1, 24.54], [-3.87, -2.43, 24.54], [-1.94, -4.64, 25.88], [-1.94, -1.96, 26.35], [-3.87, -1.37, 26.49], [-1.96, -3.78, 27.73], [-3.86, -3.18, 27.75], [-3.87, -0.52, 28.37], [-3.9, -2.05, 29.83], [-2.0, -2.81, 29.68], [-3.76, -0.9, 31.37], [-4.08, -3.89, 31.02], [-1.98, -4.13, 31.36], [-0.0, -8.78, 7.43], [-1.94, -8.22, 7.17], [-1.94, -5.42, 7.89], [-1.94, -7.0, 8.99], [-0.0, -7.73, 9.1], [-1.94, -5.58, 10.5], [-1.94, -8.25, 10.9], [-7.75, -8.86, 11.1], [-1.94, -6.49, 12.31], [0.0, -7.08, 12.45], [-7.75, -9.76, 12.92], [-7.75, -8.22, 14.27], [-1.94, -7.55, 14.27], [-7.75, -9.76, 15.61], [0.0, -7.08, 16.08], [-1.94, -6.49, 16.22], [0.0, -8.87, 17.45], [-1.94, -8.28, 17.59], [-1.94, -5.6, 18.06], [-1.94, -7.14, 19.4], [0.0, -7.81, 19.4], [-1.94, -5.6, 20.75], [-1.94, -8.28, 21.21], [0.0, -8.87, 21.35], [-1.94, -6.49, 22.59], [0.0, -7.08, 22.73], [-7.75, -9.76, 23.19], [-7.75, -8.22, 24.54], [-1.94, -7.55, 24.54], [-7.75, -9.76, 25.88], [0.0, -7.08, 26.35], [-1.94, -6.49, 26.49], [-0.03, -8.76, 27.62], [-1.95, -8.3, 27.75], [-1.94, -5.64, 28.37], [-1.91, -7.17, 29.83], [-0.0, -7.71, 29.45], [-2.05, -6.02, 31.37], [-1.73, -9.01, 31.02], [-7.74, -9.66, 30.42], [-5.81, -3.66, 7.43], [-0.0, -3.1, 7.17], [-0.0, -0.3, 7.89], [-0.0, -1.88, 8.99], [-5.81, -2.61, 9.1], [-7.75, -0.46, 10.5], [-0.0, -3.13, 10.9], [-5.81, -3.74, 11.1], [0.0, -1.37, 12.31], [-5.81, -1.96, 12.45], [-5.81, -4.64, 12.92], [-5.81, -3.1, 14.27], [0.0, -2.43, 14.27], [-5.81, -4.64, 15.61], [-5.81, -1.96, 16.08], [0.0, -1.37, 16.22], [-5.81, -3.75, 17.45], [0.0, -3.16, 17.59], [0.0, -0.48, 18.06], [0.0, -2.02, 19.4], [-5.81, -2.69, 19.4], [0.0, -0.48, 20.75], [0.0, -3.16, 21.21], [-5.81, -3.75, 21.35], [0.0, -1.37, 22.59], [-5.81, -1.96, 22.73], [-5.81, -4.64, 23.19], [-5.81, -3.1, 24.54], [0.0, -2.43, 24.54], [-5.81, -4.64, 25.88], [-5.81, -1.96, 26.35], [0.0, -1.37, 26.49], [-5.78, -3.64, 27.62], [-0.04, -3.09, 27.79], [-0.02, -0.35, 28.57], [-0.02, -2.28, 29.79], [-5.81, -2.59, 29.45], [-7.7, -1.1, 31.36], [-7.64, -3.88, 31.03], [-5.82, -4.54, 30.42], [-3.88, -8.78, 7.43], [-5.81, -8.22, 7.17], [-5.81, -5.42, 7.89], [-5.81, -7.0, 8.99], [-3.87, -7.73, 9.1], [-5.81, -5.58, 10.5], [-5.81, -8.25, 10.9], [-3.87, -8.86, 11.1], [-5.81, -6.49, 12.31], [-3.87, -7.08, 12.45], [-3.87, -9.76, 12.92], [-3.87, -8.22, 14.27], [-5.81, -7.55, 14.27], [-3.87, -9.76, 15.61], [-3.87, -7.08, 16.08], [-5.81, -6.49, 16.22], [-3.87, -8.87, 17.45], [-5.81, -8.28, 17.59], [-5.81, -5.6, 18.06], [-5.81, -7.14, 19.4], [-3.87, -7.81, 19.4], [-5.81, -5.6, 20.75], [-5.81, -8.28, 21.21], [-3.87, -8.87, 21.35], [-5.81, -6.49, 22.59], [-3.87, -7.08, 22.73], [-3.87, -9.76, 23.19], [-3.87, -8.22, 24.54], [-5.81, -7.55, 24.54], [-3.87, -9.76, 25.88], [-3.87, -7.08, 26.35], [-5.81, -6.49, 26.49], [-3.85, -8.9, 27.73], [-5.77, -8.22, 27.79], [-5.8, -5.47, 28.57], [-5.79, -7.4, 29.79], [-3.81, -7.93, 29.68], [-5.85, -6.22, 31.36], [-5.92, -9.0, 31.03], [-3.83, -9.25, 31.36], [-0.39, -1.75, 56.81], [-5.43, -6.87, 56.82], [-2.28, -4.64, 56.16], [-3.54, -9.76, 56.16], [-6.55, -9.59, 55.89], [-7.01, -4.48, 55.88], [-2.7, -2.03, 54.8], [-3.12, -7.15, 54.8], [-0.14, -7.13, 54.75], [-5.67, -2.01, 54.75], [-0.93, -10.27, 53.51], [-4.88, -5.15, 53.51], [-0.77, -3.86, 53.04], [-5.04, -8.98, 53.04], [-2.15, -7.0, 51.91], [-3.66, -1.88, 51.91], [-6.74, -1.66, 51.78], [-6.82, -6.78, 51.78], [-2.95, -4.45, 50.56], [-2.87, -9.57, 50.56], [-7.53, -9.35, 50.43], [-6.03, -4.23, 50.43], [-1.1, -2.22, 49.36], [-4.71, -7.33, 49.37], [-0.84, -6.17, 48.75], [-4.97, -1.05, 48.75], [-2.15, -9.28, 47.68], [-3.66, -4.16, 47.68], [-6.74, -3.94, 47.55], [-6.82, -9.06, 47.55], [-2.95, -6.73, 46.33], [-2.87, -1.61, 46.33], [-7.53, -1.39, 46.2], [-6.03, -6.51, 46.2], [-1.1, -4.51, 45.13], [-4.71, -9.62, 45.13], [-0.84, -8.46, 44.51], [-4.97, -3.34, 44.52], [-2.15, -1.32, 43.44], [-3.66, -6.45, 43.44], [-6.74, -6.23, 43.32], [-6.82, -1.11, 43.32], [-2.95, -9.02, 42.09], [-2.87, -3.9, 42.09], [-7.53, -3.68, 41.96], [-6.03, -8.8, 41.96], [-1.1, -6.79, 40.89], [-4.71, -1.66, 40.9], [-0.84, -0.5, 40.28], [-4.97, -5.62, 40.28], [-2.15, -3.61, 39.21], [-3.66, -8.73, 39.21], [-6.74, -8.51, 39.08], [-6.82, -3.39, 39.08], [-2.95, -1.06, 37.86], [-2.87, -6.18, 37.86], [-7.54, -5.93, 37.77], [-6.02, -0.81, 37.77], [-1.22, -9.1, 36.64], [-4.59, -3.98, 36.64], [-0.77, -2.67, 36.24], [-5.04, -7.79, 36.24], [-1.64, -6.01, 34.72], [-4.17, -0.89, 34.72], [-7.04, -0.36, 34.96], [-6.52, -5.48, 34.96], [-2.35, -3.33, 33.75], [-3.46, -8.45, 33.75], [-6.57, -7.96, 33.09], [-6.99, -2.84, 33.09], [-1.59, -0.52, 32.87], [-4.22, -5.64, 32.87]], "largest_force_eV_per_A": 0.052}, "notes_on_the_results": {"warnings": ["The slab of Ta₃N₅ carries a field, by which its levels are put 0.22 eV lower at the interface than in its middle. The values are less sure for that.", "In r²SCAN's narrower gaps the two crystals' bands overlap, so charge that passes between them may make the offsets too small.", "The joined cell has rearranged, moving an atom of Ta in Ta₃N₅ by 1.4 Å, and another search could end elsewhere."]}, "run_times": ["structure search with the learned potential PET-MAD and D3 (232 atoms): 429 s on 16 vCPUs (AMD EPYC).", "r²SCAN+rVV10 potentials and edges of a bulk crystal in our DFT code, 2 runs (12 to 16 atoms): 6 s each on 16 vCPUs (AMD EPYC).", "HSE06 band edges of a bulk crystal in our DFT code, 2 runs (12 to 16 atoms): 10 to 13 s each on 16 vCPUs (AMD EPYC).", "r²SCAN+rVV10 relaxation of a slab in our DFT code, 3 runs (72 to 232 atoms): 71 to 663 s each on 16 vCPUs (AMD EPYC).", "r²SCAN+rVV10 single point of a slab in our DFT code, 3 runs (72 to 232 atoms): 72 to 405 s each on 16 vCPUs (AMD EPYC)."]}